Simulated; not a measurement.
{"series": "Selective deposition: Ru(EtCp)₂ [bis(ethylcyclopentadienyl)ruthenium] on a layer of each inhibitor on amorphous HfO₂ with 6.7 OH per nm²", "what_changes": "the inhibitor", "about": "These values are gathered from the members' own records, and the series may have further members that aren't given here. A pair of members is compared in the methods that have both. The methods disagree on it if two put it in opposite orders, each by more than any stated margin, and it's otherwise too close to tell if one is within that margin. Signs are counted likewise. A percentage is null where the mean size is within the margin. Agreement between methods doesn't show that they're right.", "quantities": [{"quantity": "the whole precursor's adsorption energy on the full layer, in eV", "methods_and_checks": ["Plane-wave PAW DFT on slabs in the DFT code. Learned potentials proposed the structures, r²SCAN+rVV10 converged them, and any other method is a single point on those. Energies have no zero-point terms. Each member has the fastest of its searched reactions, by transition-state theory at 250 °C and 10 Pa, so the sort can change along the series. A product can fall back until its by-product leaves, or until a further step uses it up, which is assumed to take a second. An H atom that splits off an arriving molecule on a metal is assumed not to return. The layer is one packing in a small periodic cell, on an ideal slab, and a missing molecule repeats in every cell. A real layer has a range of gaps, and boundaries and dirt, and can spread aside to make room. A co-reactant can also change it, as by hydrolysing a silane's remaining ligands. So these numbers don't say whether a real film grows. No barrier in a layer has been checked against a measurement. Forty cases on layers were searched again, from another seed and with twice the effort. In r²SCAN+rVV10, 76 bound states moved by 0.06 eV on average (5% of the binding), and three were lower by 0.2 to 0.9 eV. 126 reactions' tops moved by 0.15 eV (13% of their mean distance from the gas's level): 12 were lower by 0.2 to 1.3 eV, and 14 higher by 0.2 to 1.0. So the fastest rate at 250 °C moved over a hundredfold on 17 of 75 faces. Both searches share their potentials and their rules for sites, and can miss the same path. These are calculated steps on ideal slabs, and no forecast of whether or where a film grows, even where the methods agree. A rule that we built on such steps called 22 of 50 published cases of selective deposition rightly (44%), where always saying “no selectivity” gets 25."], "members": [{"member": "AcOH [acetic acid]", "r²SCAN+rVV10": -0.75, "rev-vdW-DF2": -0.66, "optB88-vdW": -0.95, "HSE06-D3(BJ)": -0.77, "ωB97M-V": -0.87}, {"member": "BuPO₃H₂ [butylphosphonic acid]", "r²SCAN+rVV10": -0.79, "rev-vdW-DF2": -0.71, "optB88-vdW": -1.06, "HSE06-D3(BJ)": -0.79, "ωB97M-V": -0.93}, {"member": "EtOH [ethanol]", "r²SCAN+rVV10": -0.78, "rev-vdW-DF2": -0.71, "optB88-vdW": -1.07, "HSE06-D3(BJ)": -0.86, "ωB97M-V": -0.92}, {"member": "Hacac [acetylacetone (enol)]", "r²SCAN+rVV10": -0.82, "rev-vdW-DF2": -0.73, "optB88-vdW": -1.05, "HSE06-D3(BJ)": -0.86, "ωB97M-V": -0.95}, {"member": "SiMe₂(NMe₂)₂ [bis(dimethylamino)dimethylsilane]", "r²SCAN+rVV10": -0.8, "rev-vdW-DF2": -0.67, "optB88-vdW": -1.01, "HSE06-D3(BJ)": -0.9, "ωB97M-V": -0.93}, {"member": "SiMe₃(NMe₂) [(dimethylamino)trimethylsilane]", "r²SCAN+rVV10": -0.89, "rev-vdW-DF2": -0.78, "optB88-vdW": -1.16, "HSE06-D3(BJ)": -1.01, "ωB97M-V": -1.04}, {"member": "hexyne [3-hexyne]", "r²SCAN+rVV10": -0.78, "rev-vdW-DF2": -0.66, "optB88-vdW": -0.98, "HSE06-D3(BJ)": -0.75, "ωB97M-V": -0.89}]}, {"quantity": "the energy of the fastest reaction's top on the full layer, from the reactants, in eV"}, {"quantity": "the whole precursor's adsorption energy on the layer with one molecule missing, in eV", "methods_and_checks": ["Plane-wave PAW DFT on slabs in the DFT code. Learned potentials proposed the structures, r²SCAN+rVV10 converged them, and any other method is a single point on those. Energies have no zero-point terms. Each member has the fastest of its searched reactions, by transition-state theory at 250 °C and 10 Pa, so the sort can change along the series. A product can fall back until its by-product leaves, or until a further step uses it up, which is assumed to take a second. An H atom that splits off an arriving molecule on a metal is assumed not to return. The layer is one packing in a small periodic cell, on an ideal slab, and a missing molecule repeats in every cell. A real layer has a range of gaps, and boundaries and dirt, and can spread aside to make room. A co-reactant can also change it, as by hydrolysing a silane's remaining ligands. So these numbers don't say whether a real film grows. No barrier in a layer has been checked against a measurement. Forty cases on layers were searched again, from another seed and with twice the effort. In r²SCAN+rVV10, 76 bound states moved by 0.06 eV on average (5% of the binding), and three were lower by 0.2 to 0.9 eV. 126 reactions' tops moved by 0.15 eV (13% of their mean distance from the gas's level): 12 were lower by 0.2 to 1.3 eV, and 14 higher by 0.2 to 1.0. So the fastest rate at 250 °C moved over a hundredfold on 17 of 75 faces. Both searches share their potentials and their rules for sites, and can miss the same path. These are calculated steps on ideal slabs, and no forecast of whether or where a film grows, even where the methods agree. A rule that we built on such steps called 22 of 50 published cases of selective deposition rightly (44%), where always saying “no selectivity” gets 25."], "members": [{"member": "AcOH [acetic acid]", "r²SCAN+rVV10": -0.68, "rev-vdW-DF2": -0.6, "optB88-vdW": -0.86, "HSE06-D3(BJ)": -0.71, "ωB97M-V": -0.77}, {"member": "BuPO₃H₂ [butylphosphonic acid]", "r²SCAN+rVV10": -1.3, "rev-vdW-DF2": -1.17, "optB88-vdW": -1.54, "HSE06-D3(BJ)": -1.36, "ωB97M-V": -1.4}, {"member": "EtOH [ethanol]", "r²SCAN+rVV10": -0.9, "rev-vdW-DF2": -0.79, "optB88-vdW": -1.16, "HSE06-D3(BJ)": -0.98, "ωB97M-V": -1.04}, {"member": "Hacac [acetylacetone (enol)]", "r²SCAN+rVV10": -0.8, "rev-vdW-DF2": -0.71, "optB88-vdW": -1.03, "HSE06-D3(BJ)": -0.88}, {"member": "SiMe₂(NMe₂)₂ [bis(dimethylamino)dimethylsilane]", "r²SCAN+rVV10": -1.33, "rev-vdW-DF2": -1.17, "optB88-vdW": -1.58, "HSE06-D3(BJ)": -1.59, "ωB97M-V": -1.44}, {"member": "SiMe₃(NMe₂) [(dimethylamino)trimethylsilane]", "r²SCAN+rVV10": -1.05, "optB88-vdW": -1.31, "HSE06-D3(BJ)": -1.25, "ωB97M-V": -1.22}, {"member": "hexyne [3-hexyne]", "r²SCAN+rVV10": -0.99, "rev-vdW-DF2": -0.86, "optB88-vdW": -1.29, "HSE06-D3(BJ)": -1.13, "ωB97M-V": -1.16}]}, {"quantity": "the energy of the fastest reaction's top on the layer with one molecule missing, from the reactants, in eV"}]}